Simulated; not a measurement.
{"material": "Pm-3m NdCd(110) on C2/m Y₂Si₂O₇(110)", "family": "metals on semiconductors and insulators", "design": {"substrate": "Y2Si2O7", "film": "NdCd", "fit": 1}, "method": "One abrupt interface between two stoichiometric slabs in vacuum, at 0 K, with the film strained to the substrate. Indices are on the axes of each space group's standard setting. Each crystal was relaxed beforehand in r²SCAN+rVV10 in VASP. The learned potential PET-MAD ranked its faces and endings, and with D3 chose the arrangement, and but for magnetic metals and some other magnets set the film's thinning and inner displacements and each slab's far face, which DFT holds as they are. r²SCAN+rVV10 in our DFT code (PAW, 480 eV, dipole correction) relaxed up to 6 Å on each side of the interface, and the same atoms of each slab alone, for up to three pairs of endings. The values are those of the pair with the highest work of separation less the cost of its two cuts, which is the potential's less what the bare slabs gain in DFT. Band edges are those of the unstrained bulk crystals in HSE06, plus any spin–orbit shift from r²SCAN in VASP, lined up by the atoms' potentials in each slab's middle, and followed to the interface along any field there.", "check_against_measurements": {"summary": "The barriers were compared with published measurements on 249 pairs, whatever face was measured and with a pair's two barriers related by its measured gap, and were 0.45 eV off for electrons and 0.53 for holes (root mean square), with the largest misses on wide gaps. Their differences between two substrates under one metal beat predicting none, though for electrons only narrowly without the gaps of over 5 eV, but those between two metals on one substrate didn't: they were 0.44 eV off against 0.38, though 70% of those measured at 0.2 eV or more had the right sign. The works were compared with those of 62 pairs, mostly from liquid drops on ceramics or glass and then raised by 28% (the median by which the solid metals' calculated surface energies exceed their liquids' measured surface tensions), and were 0.76 J/m² too high on average, most of all on nitrides, SiC and diamond, and their differences were worse than predicting none (1.04 against 0.54 J/m²). The dipole is unchecked. Where two metals' barriers were calculated to differ by 0.65 eV or more, the measured difference was typically a third of that, so a ranking of metals is the calculation's, and may not hold in real contacts. The 25 electron barriers that were calculated at 0.6 eV or less, with 1.5 eV or more for holes, were 0.5 eV too low on average. About a fifth of the library was added after this comparison: most of its magnets, ordered alloys and semimetals, every crystal of over 24 atoms, and those with Pr, Nd or a noble gas. Eleven electron barriers with those metals, seven of them Cr's, were then 0.77 eV off, or 0.43 without Cr on BN, which was 2.2 eV too low. Three more were stopped unfinished.", "properties": {"electron barrier": {"bar": "missed, with an error in a change of substrate of 0.63 eV, against a bar of 0.40 and 1.31 for predicting no change", "least_change_taken_as_resolved": "0.65 eV"}, "hole barrier": {"bar": "missed, with an error in a change of substrate of 0.80 eV, against a bar of 0.40 and 1.71 for predicting no change", "least_change_taken_as_resolved": "0.8 eV"}}, "failed": {"a barrier's change between two metals on one substrate": "an error of 0.44 eV, against a bar of 0.40 and 0.38 for predicting no change", "work of separation": "an error in a change of 1.04 J/m², against a bar of 0.45 and 0.54 for predicting no change"}}, "known_limit": "Against measurements of liquid metals on crystals with a gap, this method's works of separation did worse than predicting no change. They are those of ideal, clean faces, and can be many times the measured ones, above all on diamond, SiC and nitrides.", "warnings": ["The 4f electrons of Nd are held in the core, as for a trivalent atom, by pslibrary's PAW files with an added f projector that was set by agreement with VASP.", "Nothing tests how far the two crystals would react in time, or whether this interface could be grown. Other faces, endings or oxygen contents can give very different values."], "caution": "Some of these results are doubtful; see the notes after them.", "substrate": {"formula": "Y2Si2O7", "space_group": "C2/m", "lattice_lengths_A": [6.876, 8.965, 4.718], "face": "(110)", "cells_in_the_ending": 1, "outer_planes_before_relaxing": "O₂, Y at 0.4 Å, Si at 0.9 Å, O at 1.6 Å", "on_the_relaxed_bare_face": "each element's outermost atom lies at a depth of 0.0 Å for O, 0.6 Å for Y and 0.9 Å for Si", "hse06_gap_eV": 6.62, "r2scan_rvv10_gap_without_spin_orbit_coupling_eV": 5.37, "spin_orbit_coupling_included": true, "bare_ionisation_energy_eV": 7.84, "bare_electron_affinity_eV": 1.22}, "film": {"formula": "NdCd", "space_group": "Pm-3m", "lattice_lengths_A": [3.823, 3.823, 3.823], "face": "(110)", "cells_in_the_ending": 1, "outer_planes_before_relaxing": "NdCd, NdCd at 2.7 Å", "on_the_relaxed_bare_face": "each element's outermost atom lies at a depth of 0.0 Å for Cd and 0.1 Å for Nd", "note": "The lattice lengths are the unstrained crystal's, and the bare levels the strained film's.", "bare_work_function_eV": 3.52}, "fit": "5 cells of NdCd(110) on 4 of Y₂Si₂O₇(110), with [1-1-2] along [001], in 105.8 Å² and 226 atoms; the film is strained by +2.1% and +0.3% in the plane and −0.8% along its normal", "values": {"electron_barrier_eV": 1.57, "hole_barrier_eV": 5.05, "work_of_separation_J_per_m2": 1.14, "shortest_distance_across_A": 2.31, "interface_dipole_eV": 0.72}, "standard_errors": {}, "definitions": {"electron_barrier_eV": "The substrate's conduction edge less the Fermi level.", "hole_barrier_eV": "The Fermi level less the substrate's valence edge.", "work_of_separation_J_per_m2": "The energy to part the interface into two relaxed slabs, with the film still strained.", "shortest_distance_across_A": "The shortest distance between an atom of the substrate and one of the film.", "interface_dipole_eV": "How far joining raises the film's levels against the substrate's, from where a common vacuum level puts them."}, "search": ["the learned potential PET-MAD, with D3's dispersion, relaxed 32 placings, and has a work of separation of 1.20 J/m² for this one", "Y₂Si₂O₇ ends, before relaxing and in one cell of its face, in O₂, Y at 0.4 Å, Si at 0.9 Å, O at 1.6 Å", "NdCd ends, before relaxing and in one cell of its face, in NdCd, NdCd at 2.7 Å", "the potential has no spin, and was given La in place of Nd"], "other_endings": [], "bonding": "shortest distance across 2.31 Å (Nd–O, the film's atom first); contacts within 1.17 times their covalent radii and 0.7 Å of both atoms' shortest: Nd–O 6.6 per nm² at 2.31–2.62 Å, Nd–Si 0.9 per nm² at 3.11 Å, Cd–Y 4.7 per nm² at 3.13–3.43 Å", "structure": {"cell_A": [[-9.435, 0.0, 0.0], [-3.319, -11.211, 0.0], [0.0, 0.0, 48.0]], "symbols": "O O Y Si O O O Si Y O O O O Y Si O O O Si Y O O O O Y Si O O O Si Y O O O O Y Si O O O Si Y O O O O Y Si O O O Si Y O O O O Y Si O O O Si Y O O O O Y Si O O O Si Y O O O O Y Si O O O Si Y O O O O Y Si O O O Si Y O O O O Y Si O O O Si Y O O O O Y Si O O O Si Y O O O O Y Si O O O Si Y O O O O Y Si O O O Si Y O O O O Y Si O O O Si Y O O O O Y Si O O O Si Y O O O O Y Si O O O Si Y O O Nd Cd Nd Cd Nd Cd Nd Cd Nd Cd Nd Cd Nd Cd Nd Cd Nd Cd Nd Cd Nd Cd Nd Cd Nd Cd Nd Cd Nd Cd Nd Cd Nd Cd Nd Cd Nd Cd Nd Cd Nd Cd Nd Cd Nd Cd Nd Cd Nd Cd", "substrate_atoms": 176, "positions_from_the_learned_potential_A": [[-5.9, -5.2, 7.21], [-9.13, -2.88, 6.95], [-7.6, -1.48, 7.56], [-5.24, -3.9, 7.89], [-6.37, -2.92, 8.62], [-4.28, -4.42, 9.15], [-8.29, -1.08, 9.56], [-8.47, -5.49, 10.27], [-6.84, -2.51, 10.76], [-5.69, -0.57, 11.06], [-7.56, -4.59, 11.27], [-5.4, -3.24, 12.41], [-7.99, -1.59, 12.44], [-6.12, -5.32, 12.84], [-4.47, -2.24, 13.31], [-5.4, -1.1, 14.02], [-8.48, -3.13, 14.49], [-6.84, -5.15, 14.95], [-7.76, -4.01, 15.66], [-6.12, -0.93, 16.14], [-4.24, -4.66, 16.53], [-6.84, -3.01, 16.56], [-4.7, -1.68, 17.8], [-7.29, -0.03, 17.83], [-5.42, -3.76, 18.22], [-8.49, -0.68, 18.7], [-8.72, -5.14, 19.4], [-7.78, -1.56, 19.87], [-6.14, -3.59, 20.34], [-7.06, -2.44, 21.05], [-4.72, -4.97, 21.52], [-8.26, -3.1, 21.92], [-6.14, -1.45, 21.95], [-8.67, -0.1, 23.16], [-5.86, -4.04, 23.28], [-4.67, -2.18, 23.63], [-7.09, -4.74, 24.07], [-7.95, -3.59, 24.85], [-7.11, -0.18, 25.3], [-5.14, -1.83, 25.87], [-6.25, -0.81, 26.55], [-8.89, -3.19, 26.81], [-7.23, -1.75, 27.48], [-4.75, -5.24, 27.17], [-10.62, -5.2, 7.21], [-4.41, -2.88, 6.95], [-2.88, -1.48, 7.56], [-9.95, -3.9, 7.89], [-1.65, -2.92, 8.62], [-9.0, -4.42, 9.15], [-3.58, -1.08, 9.56], [-3.76, -5.49, 10.27], [-2.13, -2.51, 10.76], [-0.98, -0.57, 11.06], [-2.84, -4.59, 11.27], [-10.11, -3.24, 12.41], [-3.27, -1.59, 12.44], [-10.83, -5.32, 12.84], [-9.19, -2.24, 13.31], [-0.68, -1.1, 14.02], [-3.76, -3.13, 14.49], [-2.12, -5.15, 14.95], [-3.04, -4.01, 15.66], [-1.4, -0.93, 16.14], [-8.96, -4.66, 16.53], [-2.12, -3.01, 16.56], [-9.41, -1.68, 17.8], [-2.57, -0.03, 17.83], [-10.13, -3.76, 18.22], [-3.77, -0.68, 18.7], [-4.0, -5.14, 19.4], [-3.06, -1.56, 19.87], [-1.42, -3.59, 20.34], [-2.34, -2.44, 21.05], [-9.44, -4.97, 21.52], [-3.54, -3.1, 21.92], [-1.42, -1.45, 21.95], [-4.02, -0.08, 23.12], [-10.57, -4.14, 23.35], [-9.39, -2.19, 23.52], [-2.41, -4.83, 24.07], [-3.25, -3.68, 24.87], [-2.6, -0.26, 25.17], [-9.79, -1.61, 25.58], [-1.56, -0.79, 26.27], [-3.87, -3.24, 26.98], [-2.2, -1.89, 27.29], [-9.96, -5.02, 26.93], [-5.2, -10.81, 7.21], [-8.43, -8.48, 6.95], [-6.9, -7.09, 7.56], [-4.54, -9.51, 7.89], [-5.67, -8.53, 8.62], [-3.58, -10.03, 9.15], [-7.6, -6.68, 9.56], [-7.77, -11.1, 10.27], [-6.15, -8.12, 10.76], [-5.0, -6.18, 11.06], [-6.86, -10.19, 11.27], [-4.7, -8.85, 12.41], [-7.29, -7.19, 12.44], [-5.42, -10.92, 12.84], [-3.77, -7.85, 13.31], [-4.7, -6.7, 14.02], [-7.78, -8.73, 14.49], [-6.14, -10.76, 14.95], [-7.06, -9.61, 15.66], [-5.42, -6.54, 16.14], [-3.54, -10.27, 16.53], [-6.14, -8.61, 16.56], [-4.0, -7.29, 17.8], [-6.59, -5.63, 17.83], [-4.72, -9.36, 18.22], [-7.79, -6.29, 18.7], [-8.02, -10.75, 19.4], [-7.08, -7.17, 19.87], [-5.44, -9.19, 20.34], [-6.36, -8.05, 21.05], [-4.02, -10.58, 21.52], [-7.56, -8.7, 21.92], [-5.44, -7.05, 21.95], [-8.02, -5.69, 23.14], [-5.15, -9.7, 23.33], [-3.93, -7.79, 23.6], [-6.43, -10.35, 24.08], [-7.27, -9.19, 24.87], [-6.43, -5.79, 25.14], [-4.54, -7.53, 25.76], [-5.54, -6.39, 26.35], [-7.94, -8.68, 26.94], [-6.49, -7.11, 27.44], [-4.36, -10.82, 27.23], [-9.92, -10.81, 7.21], [-3.71, -8.48, 6.95], [-2.18, -7.09, 7.56], [-9.25, -9.51, 7.89], [-10.39, -8.53, 8.62], [-8.3, -10.03, 9.15], [-2.88, -6.68, 9.56], [-12.49, -11.1, 10.27], [-10.86, -8.12, 10.76], [-9.71, -6.18, 11.06], [-11.58, -10.19, 11.27], [-9.41, -8.85, 12.41], [-2.57, -7.19, 12.44], [-10.13, -10.92, 12.84], [-8.49, -7.85, 13.31], [-9.41, -6.7, 14.02], [-3.06, -8.73, 14.49], [-10.85, -10.76, 14.95], [-11.78, -9.61, 15.66], [-10.13, -6.54, 16.14], [-8.26, -10.27, 16.53], [-10.85, -8.61, 16.56], [-8.72, -7.29, 17.8], [-1.87, -5.63, 17.83], [-9.44, -9.36, 18.22], [-3.07, -6.29, 18.7], [-3.3, -10.75, 19.4], [-2.36, -7.17, 19.87], [-10.16, -9.19, 20.34], [-11.08, -8.05, 21.05], [-8.74, -10.58, 21.52], [-2.84, -8.7, 21.92], [-10.16, -7.05, 21.95], [-3.33, -5.7, 23.05], [-9.87, -9.69, 23.34], [-8.71, -7.78, 23.59], [-11.08, -10.4, 24.16], [-11.99, -9.27, 24.92], [-1.95, -6.1, 25.03], [-9.24, -7.38, 25.78], [-10.45, -6.41, 26.33], [-3.33, -8.93, 26.96], [-11.29, -7.32, 27.4], [-8.82, -10.78, 27.34], [-4.74, -5.62, 41.05], [-4.79, -8.98, 40.84], [-6.35, -7.86, 38.14], [-3.19, -6.74, 38.38], [-4.75, -5.62, 35.44], [-4.8, -8.98, 35.44], [-6.46, -8.05, 32.78], [-3.36, -6.88, 32.61], [-5.43, -5.86, 29.46], [-4.64, -8.84, 30.18], [-7.96, -10.1, 41.05], [-4.69, -2.25, 40.84], [-6.25, -1.14, 38.14], [-3.08, -0.01, 38.38], [-7.96, -10.11, 35.44], [-4.7, -2.26, 35.44], [-6.24, -1.17, 32.71], [-3.03, -0.31, 32.45], [-8.35, -10.64, 29.82], [-4.32, -2.65, 30.11], [-7.85, -3.38, 41.05], [-7.9, -6.74, 40.84], [-9.46, -5.62, 38.14], [-6.3, -4.49, 38.38], [-7.86, -3.38, 35.44], [-7.91, -6.74, 35.44], [-9.21, -5.55, 32.65], [-6.08, -4.52, 32.49], [-7.46, -2.51, 29.9], [-8.12, -7.48, 30.13], [-11.07, -7.86, 41.05], [-7.8, -0.01, 40.84], [-3.24, -10.11, 38.14], [-9.51, -8.98, 38.38], [-11.07, -7.86, 35.44], [-7.81, -0.02, 35.44], [-3.36, -10.16, 32.9], [-9.7, -8.94, 32.48], [-11.19, -7.29, 29.79], [-11.46, -10.5, 30.18], [-1.53, -1.13, 41.05], [-1.58, -4.5, 40.84], [-3.14, -3.38, 38.14], [-9.41, -2.25, 38.38], [-1.53, -1.14, 35.44], [-1.59, -4.5, 35.44], [-2.91, -3.67, 32.62], [-9.5, -2.16, 32.49], [-1.52, -0.86, 29.42], [-10.42, -4.03, 29.96]], "relaxed_positions_A": [[-5.9, -5.2, 7.21], [-9.13, -2.88, 6.95], [-7.6, -1.48, 7.56], [-5.24, -3.9, 7.89], [-6.37, -2.92, 8.62], [-4.28, -4.42, 9.15], [-8.29, -1.08, 9.56], [-8.47, -5.49, 10.27], [-6.84, -2.51, 10.76], [-5.69, -0.57, 11.06], [-7.56, -4.59, 11.27], [-5.4, -3.24, 12.41], [-7.99, -1.59, 12.44], [-6.12, -5.32, 12.84], [-4.47, -2.24, 13.31], [-5.4, -1.1, 14.02], [-8.48, -3.13, 14.49], [-6.84, -5.15, 14.95], [-7.76, -4.01, 15.66], [-6.12, -0.93, 16.14], [-4.24, -4.66, 16.53], [-6.84, -3.01, 16.56], [-4.7, -1.68, 17.8], [-7.29, -0.03, 17.83], [-5.42, -3.76, 18.22], [-8.49, -0.68, 18.7], [-8.72, -5.14, 19.4], [-7.78, -1.56, 19.87], [-6.14, -3.59, 20.34], [-7.06, -2.44, 21.05], [-4.72, -4.97, 21.52], [-8.26, -3.1, 21.92], [-6.14, -1.45, 21.95], [-8.67, -0.12, 23.14], [-5.87, -4.02, 23.21], [-4.67, -2.18, 23.64], [-7.04, -4.78, 24.03], [-7.92, -3.68, 24.85], [-6.95, -0.16, 25.15], [-5.17, -1.94, 25.84], [-6.2, -0.82, 26.45], [-8.81, -3.34, 26.84], [-7.36, -1.59, 27.3], [-4.76, -5.4, 27.22], [-10.62, -5.2, 7.21], [-4.41, -2.88, 6.95], [-2.88, -1.48, 7.56], [-9.95, -3.9, 7.89], [-1.65, -2.92, 8.62], [-9.0, -4.42, 9.15], [-3.58, -1.08, 9.56], [-3.76, -5.49, 10.27], [-2.13, -2.51, 10.76], [-0.98, -0.57, 11.06], [-2.84, -4.59, 11.27], [-10.11, -3.24, 12.41], [-3.27, -1.59, 12.44], [-10.83, -5.32, 12.84], [-9.19, -2.24, 13.31], [-0.68, -1.1, 14.02], [-3.76, -3.13, 14.49], [-2.12, -5.15, 14.95], [-3.04, -4.01, 15.66], [-1.4, -0.93, 16.14], [-8.96, -4.66, 16.53], [-2.12, -3.01, 16.56], [-9.41, -1.68, 17.8], [-2.57, -0.03, 17.83], [-10.13, -3.76, 18.22], [-3.77, -0.68, 18.7], [-4.0, -5.14, 19.4], [-3.06, -1.56, 19.87], [-1.42, -3.59, 20.34], [-2.34, -2.44, 21.05], [-9.44, -4.97, 21.52], [-3.54, -3.1, 21.92], [-1.42, -1.45, 21.95], [-4.01, -0.08, 23.15], [-10.57, -4.13, 23.31], [-9.38, -2.2, 23.56], [-2.42, -4.83, 24.0], [-3.28, -3.72, 24.83], [-2.53, -0.2, 25.24], [-9.88, -1.79, 25.63], [-1.57, -0.87, 26.36], [-3.92, -3.36, 26.99], [-2.33, -1.91, 27.36], [-10.21, -4.98, 26.88], [-5.2, -10.81, 7.21], [-8.43, -8.48, 6.95], [-6.9, -7.09, 7.56], [-4.54, -9.51, 7.89], [-5.67, -8.53, 8.62], [-3.58, -10.03, 9.15], [-7.6, -6.68, 9.56], [-7.77, -11.1, 10.27], [-6.15, -8.12, 10.76], [-5.0, -6.18, 11.06], [-6.86, -10.19, 11.27], [-4.7, -8.85, 12.41], [-7.29, -7.19, 12.44], [-5.42, -10.92, 12.84], [-3.77, -7.85, 13.31], [-4.7, -6.7, 14.02], [-7.78, -8.73, 14.49], [-6.14, -10.76, 14.95], [-7.06, -9.61, 15.66], [-5.42, -6.54, 16.14], [-3.54, -10.27, 16.53], [-6.14, -8.61, 16.56], [-4.0, -7.29, 17.8], [-6.59, -5.63, 17.83], [-4.72, -9.36, 18.22], [-7.79, -6.29, 18.7], [-8.02, -10.75, 19.4], [-7.08, -7.17, 19.87], [-5.44, -9.19, 20.34], [-6.36, -8.05, 21.05], [-4.02, -10.58, 21.52], [-7.56, -8.7, 21.92], [-5.44, -7.05, 21.95], [-7.99, -5.71, 23.1], [-5.15, -9.69, 23.32], [-3.92, -7.78, 23.64], [-6.41, -10.34, 24.12], [-7.31, -9.19, 24.87], [-6.25, -5.85, 25.0], [-4.62, -7.71, 25.8], [-5.56, -6.5, 26.32], [-8.07, -8.74, 26.96], [-6.73, -7.05, 27.3], [-4.24, -11.0, 27.36], [-9.92, -10.81, 7.21], [-3.71, -8.48, 6.95], [-2.18, -7.09, 7.56], [-9.25, -9.51, 7.89], [-10.39, -8.53, 8.62], [-8.3, -10.03, 9.15], [-2.88, -6.68, 9.56], [-12.49, -11.1, 10.27], [-10.86, -8.12, 10.76], [-9.71, -6.18, 11.06], [-11.58, -10.19, 11.27], [-9.41, -8.85, 12.41], [-2.57, -7.19, 12.44], [-10.13, -10.92, 12.84], [-8.49, -7.85, 13.31], [-9.41, -6.7, 14.02], [-3.06, -8.73, 14.49], [-10.85, -10.76, 14.95], [-11.78, -9.61, 15.66], [-10.13, -6.54, 16.14], [-8.26, -10.27, 16.53], [-10.85, -8.61, 16.56], [-8.72, -7.29, 17.8], [-1.87, -5.63, 17.83], [-9.44, -9.36, 18.22], [-3.07, -6.29, 18.7], [-3.3, -10.75, 19.4], [-2.36, -7.17, 19.87], [-10.16, -9.19, 20.34], [-11.08, -8.05, 21.05], [-8.74, -10.58, 21.52], [-2.84, -8.7, 21.92], [-10.16, -7.05, 21.95], [-3.31, -5.7, 22.96], [-9.9, -9.65, 23.23], [-8.71, -7.78, 23.6], [-11.05, -10.39, 24.1], [-11.96, -9.29, 24.9], [-1.99, -6.16, 24.9], [-9.31, -7.37, 25.78], [-10.56, -6.42, 26.26], [-3.29, -9.05, 27.01], [-11.47, -7.25, 27.3], [-8.72, -10.89, 27.31], [-4.55, -5.97, 40.85], [-4.6, -9.33, 40.64], [-6.16, -8.22, 37.93], [-2.99, -7.09, 38.17], [-4.55, -5.98, 35.23], [-4.6, -9.34, 35.23], [-6.24, -8.22, 32.5], [-3.07, -7.22, 32.48], [-6.16, -5.82, 29.3], [-4.44, -8.79, 30.02], [-7.76, -10.46, 40.85], [-4.49, -2.61, 40.64], [-6.05, -1.49, 37.93], [-2.89, -0.36, 38.17], [-7.77, -10.46, 35.23], [-4.5, -2.61, 35.23], [-6.0, -1.5, 32.72], [-2.87, -0.43, 32.51], [-8.01, -10.85, 29.81], [-4.54, -2.98, 30.04], [-7.66, -3.73, 40.85], [-7.71, -7.09, 40.64], [-9.27, -5.98, 37.93], [-6.1, -4.85, 38.17], [-7.66, -3.73, 35.23], [-7.72, -7.1, 35.23], [-9.25, -5.99, 32.6], [-6.05, -4.73, 32.41], [-7.42, -1.72, 29.6], [-8.71, -7.7, 30.03], [-10.87, -8.21, 40.85], [-7.6, -0.37, 40.64], [-3.05, -10.46, 37.93], [-9.32, -9.33, 38.17], [-10.88, -8.22, 35.23], [-7.61, -0.37, 35.23], [-3.07, -10.53, 32.54], [-9.34, -9.39, 32.54], [-11.81, -6.28, 29.41], [-10.99, -9.57, 29.92], [-1.33, -1.49, 40.85], [-1.38, -4.85, 40.64], [-2.94, -3.73, 37.93], [-9.21, -2.61, 38.17], [-1.34, -1.49, 35.23], [-1.39, -4.85, 35.23], [-2.83, -3.81, 32.45], [-9.21, -2.54, 32.45], [-1.49, -1.16, 29.51], [-9.28, -4.26, 29.96]], "largest_force_eV_per_A": 0.074}, "notes_on_the_results": {"warnings": ["The joined cell has rearranged, moving an atom of Nd in NdCd by 2.2 Å, and another search could end elsewhere."]}, "run_times": ["structure search with the learned potential PET-MAD and D3 (226 atoms): 600 s on 16 vCPUs (AMD EPYC).", "r²SCAN+rVV10 potentials and edges of a bulk crystal in our DFT code (11 atoms): 6 s on 16 vCPUs (AMD EPYC).", "HSE06 band edges of a bulk crystal in our DFT code (11 atoms): 8 s on 16 vCPUs (AMD EPYC).", "r²SCAN+rVV10 relaxation of a slab in our DFT code, 3 runs (50 to 226 atoms): 78 to 1,978 s each on 16 vCPUs (AMD EPYC).", "r²SCAN+rVV10 single point of a slab in our DFT code (226 atoms): 299 s on 60 vCPUs (AMD EPYC).", "r²SCAN+rVV10 single point of a slab in our DFT code, 2 runs (50 to 176 atoms): 100 to 202 s each on 16 vCPUs (AMD EPYC)."]}